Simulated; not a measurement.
{"reaction": "SiHCl3 + BBr3 → SiHBrCl2 + BBr2Cl", "what": "Exchange of ligands in the gas: Cl on Si changes places with Br on the B of BBr3.", "about": "One reaction of two uncharged molecules in the gas. The first is a precursor for atomic layer or chemical vapour deposition, a fragment of one or the product of its earlier exchanges, and the other a co-reactant, etchant, by-product or radical that it may meet. Such reactions run where doses overlap, and are only analogues of those on a surface. The reaction was listed by rule, so the same pair may react faster in another way, and its molecules may never have been made. Each is taken as a monomer, though some, such as BH3 and many of Al's, dimerise. Formulas show which atoms are joined, and no multiple bonds.", "method": {"program": "PySCF 2.15.1, in Gaussian basis sets with density fitting. Elements beyond Kr have scalar-relativistic core potentials, and lighter ones no relativity.", "search": "The learned potential OrbMol-v2 searched each molecule's shapes, conformers and spins. It sought the path from random guesses with the bonds half made, and by drawing the free molecules together, and followed each saddle down on both sides. Isomers of one complex are taken to interconvert freely.", "structures": "The lowest few forms of each molecule and the lowest path's saddles were relaxed in ωB97X-D3(BJ), in def2-TZVP with def2-SVP on C and H. So were that path's intermediates, and the reactants' complex and the deepest one where the potential binds them by over 34 kJ/mol, in one whole spin. That functional also gave the harmonic vibrations (by finite differences), the dipoles, the Mayer bond orders and the Hirshfeld charges, whose free atoms are spherical, spin-restricted Hartree–Fock ones.", "energies": "Single points on those structures in def2-TZVPD, with no counterpoise correction. ωB97M-V is the main method, and each molecule has the spin that is lowest in it. Open shells are unrestricted, and so is a singlet saddle, pair's complex or molecule with a partly filled d shell, where ωB97X-D3(BJ) finds that lower. Those states were tested for stability only in that functional, from which the others start. The d⁰ molecules of Cr, Ru and Os were tested too, unless a doubt says otherwise, but are taken as open shells only where all four functionals prefer that by 8 kJ/mol or more, since exact exchange favours it. Other singlet molecules are restricted and untested. r²SCAN has no exact exchange, and usually puts barriers too low. Spin–orbit coupling is left out, but for the levels of free O, OH and halogen atoms, which are from separate first-order PBE0 runs in our DFT code.", "CCSD(T)": "On restricted Hartree–Fock orbitals with a frozen core, in def2-TZVPP, plus MP2's change on going to def2-QZVPP. It isn't extrapolated to a complete basis. Transition metals' outer s and p shells, and the d shells of Ga to Br and In to I, are correlated in these valence bases with no counterpoise correction, which overbinds their saddles and complexes (by up to 26 kJ/mol, or 39%, in a few tests in MP2).", "thermal_terms": "Ideal gases at 1 bar, of rigid rotors with unscaled harmonic vibrations, each in one conformer. The entropy of modes under about 100 cm⁻¹ is damped by Grimme's formula. All the methods share these terms.", "rates": "Transition-state theory from the free reactants over each saddle, with Eckart's tunnelling. That is in series with their meeting, as hard spheres 5 Å across, and with the products' parting, by detailed balance with such a meeting (or for a single product, with its falling apart at kT/h). They're forward rates, in the limit of high pressure, with any complex in a steady state. An error of 10 kJ/mol changes one eightfold at 300 °C. The shared entropies' error can be tenfold too, and isn't in the spread."}, "known_errors": ["Against measurements on small molecules, ωB97M-V missed three of our five marks. Its reaction enthalpies are off by 7 kJ/mol on average (8%) in 27 cases with no transition metal, which passed, and by 20 (24%) in 14 with one, which missed. Its 16 rates of abstraction are off threefold on average, which passed. Its 12 other rates are off twentyfold, and their changes between like cases by 106%, which missed. The worst are its only two of transition metals: Ti(NMe2)4 with NH3 is ten million times too slow, for no known reason, and Fe(CO)4 with H2, which changes spin, 20,000 times too fast. Its 20 activation energies are off by 7 kJ/mol (42%), which missed. In that order CCSD(T), which lacks that Ti case, is off by 6%, 16%, elevenfold, eightfold and 21%. Four more cases have no calculated rate. Nearly all the rates are of silanes and germanes, and none is of Mo, W, Ru, Rh or Ir, nor of an exchange between centres, a silylation, an addition to an oxo or a transfer of O.", "In 47 random cases with a rate, most of them small, a separate search from other random starts gave one over ten times higher in 1 (2%), by 300,000 times, and over ten times lower in 2.", "DFT refines only the potential's lowest saddle for a stage, unless that fails. "], "molecules": {"SiHCl3": {"spin": "singlet", "reacting_bonds": ["Si–Cl 2.03 Å, order 1.22"], "charges_e": ["Si +0.35"], "dipole_D": 0.83, "symmetry_number": 3}, "BBr3": {"spin": "singlet", "reacting_bonds": ["B–Br 1.89 Å, order 1.38"], "charges_e": ["B +0.09"], "dipole_D": 0.0, "symmetry_number": 6}, "SiHBrCl2": {"spin": "singlet", "reacting_bonds": ["Si–Br 2.19 Å, order 1.21"], "charges_e": ["Si +0.33"], "dipole_D": 0.79, "symmetry_number": 1}, "BBr2Cl": {"spin": "singlet", "reacting_bonds": ["B–Cl 1.73 Å, order 1.36"], "charges_e": ["B +0.11"], "dipole_D": 0.04, "symmetry_number": 2}}, "reaction_enthalpy_at_298_K_kJ_mol": {"ωB97M-V": -4.9, "PW6B95-D3(BJ)": -5.0, "PBE0-D3(BJ)": -5.4, "r²SCAN-D4": -4.3, "CCSD(T)": -2.5, "range": "2.9 kJ/mol, of values near zero", "signs": "agree"}, "of_which_zero_point_kJ_mol": 0.2, "reaction_entropy_at_298_K_J_mol_K": 18.5, "ωB97M-V_reaction_free_energy_at_1_bar_kJ_mol": {"100 °C": -11.8, "200 °C": -13.6, "300 °C": -15.5, "400 °C": -17.3}, "paths": [{"whole_spin": "singlet", "tries": 192, "path": "The lowest found. A lower one may exist.", "stages": [{"saddle_between": "the reactants' complex and the products' complex, by descents in DFT", "imaginary_mode_cm-1": "122i", "enthalpy_over_the_free_reactants_at_298_K_kJ_mol": {"ωB97M-V": 117.2, "PW6B95-D3(BJ)": 113.8, "PBE0-D3(BJ)": 106.4, "r²SCAN-D4": 118.9, "CCSD(T)": 124.1, "range": "17.7 kJ/mol, 15% of their mean size", "signs": "agree"}, "of_which_zero_point_kJ_mol": 1.6, "entropy_at_298_K_J_mol_K": -173.5, "parting": ["Si–Cl 2.31 Å, order 0.69", "B–Br 2.06 Å, order 0.90"], "forming": ["Si–Br 2.54 Å, order 0.64", "B–Cl 1.95 Å, order 0.81"], "charge_on_the_first_reactants_atoms_e": 0.12, "structure_Å": "Cl 0.00 0.00 0.00; Si -0.62 -1.54 1.15; H -2.01 -1.28 1.53; Cl 0.22 -1.54 3.03; Cl -1.57 -3.03 -0.34; Br 1.28 -3.08 0.47; B 0.08 -3.72 -1.09; Br 0.50 -2.79 -2.74; Br 0.01 -5.66 -1.18"}]}], "rates": {"°C": [100, 200, 300, 400], "log10_rate_constant_cm3_per_molecule_and_s": {"ωB97M-V": [-32.0, -28.4, -26.0, -24.4], "PW6B95-D3(BJ)": [-31.5, -28.0, -25.7, -24.1], "PBE0-D3(BJ)": [-30.5, -27.2, -25.1, -23.5], "r²SCAN-D4": [-32.2, -28.6, -26.2, -24.5], "CCSD(T)": [-32.9, -29.2, -26.7, -24.9], "range": [2.4, 2.0, 1.6, 1.4]}, "ωB97M-V_log10_chance_per_collision": [-22.3, -18.8, -16.5, -14.9], "ωB97M-V_limited_at_300_°C_by": "a saddle", "ωB97M-V_tunnelling_factor_at_the_highest_saddle": [1.0, 1.0, 1.0, 1.0]}, "run_times": ["search over shapes, conformers and spins, with the learned potential OrbMol-v2, 4 runs (4 to 5 atoms): 12 to 15 s each on 4 vCPUs (AMD EPYC).", "ωB97X-D3(BJ) relaxations and vibrations, and single points in four functionals, in PySCF, 4 runs (4 to 5 atoms): 83 to 130 s each on 8 vCPUs (AMD EPYC, Intel Xeon).", "search for a reaction's path, with the learned potential OrbMol-v2, 2 runs (9 atoms): 221 to 290 s each on 16 vCPUs (AMD EPYC).", "ωB97X-D3(BJ) saddle search and vibrations, and single points in four functionals, in PySCF (9 atoms): 3,483 s on 16 vCPUs (AMD EPYC).", "CCSD(T) in a triple-zeta basis, and MP2 in that and a quadruple-zeta one, in PySCF (9 atoms): 3,413 s on 32 vCPUs (Intel Xeon).", "CCSD(T) in a triple-zeta basis, and MP2 in that and a quadruple-zeta one, in PySCF (5 atoms): 143 s on 4 vCPUs (AMD EPYC).", "CCSD(T) in a triple-zeta basis, and MP2 in that and a quadruple-zeta one, in PySCF, 3 runs (4 to 5 atoms): 159 to 186 s each on 8 vCPUs (AMD EPYC, Intel Xeon)."]}